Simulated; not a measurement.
{"formula": "Y3P2Te", "space_group": "P6_3/mmc", "property": "orbital make-up of the electronic states", "method": {"name": "r²SCAN+rVV10, with Löwdin's projections of the states", "program": "our DFT code", "known_error": "In our tests on 61 crystals, our DFT code and VASP agreed within 0.05 eV on a centre and 1 point on a share nine times in ten, but another choice of orbitals often changes a share by 10 to 60% of itself, and typically moves a centre by 0.1 eV, or by 0.3 for an early metal's d and 0.7 for a metal's p."}, "notes": ["Our DFT code projects the states on free atoms' orbitals, made orthogonal by Löwdin's method, and our own script averages over energy, so counts and shares are approximate.", "A shell's centre is the mean energy of the middle 80% of its filled states, over all its element's atoms, and its marks are the means around their 10% and 90% points. Its count includes its share of the bonds, so a formally empty shell has one too.", "Energies are from the Fermi level, and states are counted down to −17 eV. A shell may have gaps between its marks, so its centre is a mean and needn't be a level. Weight in a distant band can pull a mark far out, and the centre too.", "Densities of states are of both spins, and are converged to about 5%, except beside narrow peaks and in dips. Those at the Fermi level are averaged over about 0.1 eV, so beside a steep edge they take in its tail.", "The rest of the states lies in shells that aren't named, such as most elements' outer s, or in no orbital, as between the atoms. Most metals' empty p shells aren't projected on, so their neighbours' counts and shares take in part of that weight.", "The d shell of Y is wide enough to take in part of the neighbours' states, so its weight in the filled states and at the Fermi level can be too high.", "These states are calculated without spin–orbit coupling, which would split Te 5p."], "caution": "The crystal's structure or ground state is in some doubt; see the notes after the results.", "structure": {"cell": {"a": 4.08, "c": 20.539}, "sites": [["Y", "2a", 0, 0, 0], ["Y", "4f", "1/3", "2/3", 0.1493], ["P", "4f", "1/3", "2/3", 0.5789], ["Te", "2b", 0, 0, 0.25]], "relaxed_in": "r²SCAN+rVV10", "starting_structure": "a guess, made by putting other elements into another crystal's structure, and relaxing or resizing it with learned potentials"}, "values": {"filled_shells": {"Y 4d": {"electrons_per_atom": 2.0, "centre_eV": null, "lower_mark_eV": null, "upper_mark_eV": -0.8}, "P 3p": {"electrons_per_atom": 4.0, "centre_eV": -3.12, "lower_mark_eV": -4.4, "upper_mark_eV": -2.3}, "Te 5s": {"electrons_per_atom": 1.6, "centre_eV": -12.18, "lower_mark_eV": -12.6, "upper_mark_eV": -11.4}, "Te 5p": {"electrons_per_atom": 4.6, "centre_eV": -3.79, "lower_mark_eV": -5.1, "upper_mark_eV": -2.3}}, "states_at_the_fermi_level_per_eV_per_atom": 0.23, "mean_states_per_eV_per_atom_in_ranges_from_the_fermi_level": {"−1.5 to 0 eV": 0.12, "−0.3 to 0 eV": 0.21, "0 to 0.3 eV": 0.29, "0 to 1.5 eV": 0.43}, "shares_at_the_fermi_level_percent": {"Y 4d": 86, "P 3p": 5, "Te 5p": 3, "the rest": 5}, "states_at_the_fermi_level_per_eV_per_atom_of_its_element": {"Y 4d": 0.4, "P 3p": 0.037, "Te 5s": 0.003, "Te 5p": 0.037}}, "ground_state": {"method": "r²SCAN+rVV10", "program": "our DFT code", "energy_above_hull_meV_per_atom": 0, "magnetic_order": "none"}, "notes_on_the_results": {"notes": ["Part of Y 4d lies far down, among the s bands, which pull its lower mark down to −9.2 eV, and can pull its centre too, which comes out at −3.48 eV, so neither is given as a value.", "Within 1.5 eV of the Fermi level the density of states, per eV and atom and averaged over about 0.1 eV, is highest (0.73) at +0.95 eV. Within 1.5 eV of the Fermi level it is lowest (0.017) at −1.15 eV.", "The remaining notes are on the crystal's structure and ground state.", "Learned potentials relaxed some other structures of this formula and put them higher, and DFT didn't calculate them, so one may still be lower."]}, "run_times": {"this_property": ["Our DFT code, r²SCAN+rVV10 single point with density of states (12 atoms, 300 k-points, 1,444-point k-mesh for the density of states): 23 s on 16 vCPUs (AMD EPYC)."]}}